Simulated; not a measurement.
{"formula": "AcCO", "space_group": "C2/m", "property": "orbital make-up of the electronic states", "method": {"name": "r²SCAN, with Löwdin's projections of the states", "program": "our DFT code", "known_error": "In our tests on 61 crystals, our DFT code and VASP agreed within 0.05 eV on a centre and 1 point on a share nine times in ten, but another choice of orbitals often changes a share by 10 to 60% of itself, and typically moves a centre by 0.1 eV, or by 0.3 for an early metal's d and 0.7 for a metal's p."}, "notes": ["Our DFT code projects the states on free atoms' orbitals, made orthogonal by Löwdin's method, and our own script averages over energy, so counts and shares are approximate.", "A shell's centre is the mean energy of the middle 80% of its filled states, over all its element's atoms, and its marks are the means around their 10% and 90% points. Its count includes its share of the bonds, so a formally empty shell has one too.", "What a shell has below the lowest energy that is counted, as in the 2s bands of N, O and F, is left out, so its count can be short.", "Energies are from the valence-band top, and states are counted down to −12 eV. A shell may have gaps between its marks, so its centre is a mean and needn't be a level. Weight in a distant band can pull a mark far out, and the centre too.", "The shares of the highest filled and the lowest empty state are means over any states that are degenerate with them. Those within 0.3 eV can differ, since a flatter band nearby can outweigh that state.", "The rest of the states lies in shells that aren't named, such as most elements' outer s, or in no orbital, as between the atoms. Most metals' empty p shells aren't projected on, so their neighbours' counts and shares take in part of that weight.", "The d shell of Ac is wide enough to take in part of the neighbours' states, so its weight in the filled states can be too high.", "The f shell of Ac is empty in the free atom, so its count is mixed in from other states, and its weight in the filled states depends much on the projection.", "r²SCAN puts the empty f levels of Ac too low, so their share of the lowest empty states can be too high.", "The values leave out spin–orbit coupling.", "The remaining notes are on the crystal's structure and ground state.", "The gap in r²SCAN is typically 20 to 30% too narrow, by our tests."], "structure": {"cell": {"a": 7.339, "b": 4.167, "c": 7.582, "beta": 94.96}, "sites": [["Ac", "4i", 0.1828, 0, 0.2094], ["C", "4i", 0.4632, 0, 0.5714], ["O", "4i", 0.1542, 0, 0.8801]], "relaxed_in": "r²SCAN", "starting_structure": "a guess, made by putting other elements into another crystal's structure, and relaxing or resizing it with learned potentials"}, "values": {"filled_shells": {"Ac 6d": {"electrons_per_atom": 1.2, "centre_eV": -1.72, "lower_mark_eV": -3.3, "upper_mark_eV": -0.7}, "Ac 5f": {"electrons_per_atom": 0.4, "centre_eV": -1.19, "lower_mark_eV": -3.7, "upper_mark_eV": -0.3}, "C 2p": {"electrons_per_atom": 2.8, "centre_eV": -1.41, "lower_mark_eV": -4.4, "upper_mark_eV": -0.3}, "O 2p": {"electrons_per_atom": 4.7, "centre_eV": -1.25, "lower_mark_eV": -2.1, "upper_mark_eV": -0.4}}, "shares_within_0.3_eV_of_the_valence_band_top_percent": {"O 2p": 39, "C 2p": 36, "Ac 5f": 6, "Ac 6d": 4, "the rest": 15}, "shares_within_0.3_eV_of_the_conduction_band_bottom_percent": {"Ac 6d": 43, "C 2p": 32, "Ac 5f": 14, "O 2p": 6, "the rest": 5}, "shares_of_the_highest_filled_state_percent": {"O 2p": 50, "C 2p": 29, "Ac 5f": 7, "Ac 6d": 1, "the rest": 13}, "shares_of_the_lowest_empty_state_percent": {"C 2p": 38, "Ac 6d": 37, "Ac 5f": 13, "O 2p": 2, "the rest": 10}}, "ground_state": {"method": "r²SCAN", "program": "our DFT code", "energy_above_hull_meV_per_atom": 0, "magnetic_order": "none"}, "run_times": {"this_property": ["Our DFT code, r²SCAN single point with density of states (6 atoms, 196 k-points, 1,800-point k-mesh for the density of states): 19 s on 16 vCPUs (Intel Xeon)."]}}